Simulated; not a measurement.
{"material": "amorphous Ge₂₂Sb₁₅Te₃₃.₄Se₂₉.₆", "family": "chalcogenide glasses", "design": {"Ge": 22, "As": 0, "Sb": 15, "Si": 0, "Ga": 0, "chalcogens": {"Te": 53, "Se": 47}}, "nominal_atomic_percent": {"Ge": 22, "Sb": 15, "Te": 33.39, "Se": 29.61}, "method": "One small cell of this glass, which a learned potential quenched from the melt. r²SCAN-D3 in the DFT code relaxed the atoms without spin, in a cell whose volume the potential had set, and HSE06 was run on the result. A gap lies between a cell's highest filled and lowest empty levels at Γ. The gap without tail states leaves about four orbitals per hundred atoms out of each band. The formation energy is from the elements' crystals, with no correction. The quench is many orders of magnitude faster than any real melt's, and the glass has no hydrogen or pores, so a deposited film may be denser or lighter. This composition may crystallise or unmix when it is really melted. In tests r²SCAN-D3 lowered the potential's resting cells by 20 to 75 meV/atom, so the potential's structures are approximate.", "check_against_measurements": "None of these values has been checked against measurements.", "atoms_in_the_cell": {"Ge": 18, "Sb": 12, "Se": 24, "Te": 27}, "shows_crystalline_order": false, "formation_energy_ev_per_atom": -0.07, "r2scan_gap_ev": 0.443, "r2scan_gap_without_tail_states_ev": 1.231, "hse06_gap_ev": 0.724, "hse06_gap_without_tail_states_ev": 1.62, "relaxation": {"converged": true, "steps": 12, "energy_change_ev": -1.837, "largest_force_left_ev_per_angstrom": 0.051}, "structure_from_the_learned_potential": {"cubic_cell_side_angstrom": 13.851, "positions_angstrom": {"Ge": [[2.912, 7.39, 7.912], [4.872, 6.255, 9.155], [2.727, 3.07, 0.157], [2.283, 4.442, 2.254], [10.819, 11.602, 6.764], [11.927, 4.808, 2.516], [2.424, 3.316, 10.493], [7.487, 12.734, 0.751], [0.684, 11.654, 10.963], [10.029, 5.913, 13.3], [4.11, 0.061, 12.309], [12.804, 7.199, 4.808], [3.616, 6.407, 13.141], [7.993, 5.964, 2.536], [4.274, 10.274, 10.009], [5.511, 8.256, 10.775], [5.521, 2.554, 7.158], [9.038, 2.161, 8.664]], "Sb": [[12.037, 3.858, 10.189], [5.402, 5.657, 5.473], [10.17, 7.765, 4.816], [8.855, 6.439, 10.185], [1.146, 12.32, 2.269], [1.083, 9.002, 13.179], [7.298, 12.795, 5.356], [12.655, 9.922, 7.817], [4.711, 11.988, 2.785], [12.456, 0.088, 9.374], [7.562, 10.271, 8.294], [11.21, 12.856, 2.505]], "Se": [[13.238, 9.704, 11.355], [6.606, 7.384, 3.79], [5.357, 7.985, 13.136], [3.173, 0.933, 10.309], [3.022, 6.662, 1.571], [2.611, 9.724, 8.401], [8.06, 5.039, 12.303], [6.523, 6.933, 7.547], [5.65, 11.918, 9.012], [12.857, 10.878, 2.122], [13.588, 2.329, 8.722], [0.738, 12.363, 8.666], [6.251, 10.755, 1.095], [9.332, 12.195, 8.535], [7.198, 3.469, 5.782], [3.786, 4.128, 7.417], [13.22, 6.801, 2.483], [2.755, 10.246, 2.431], [4.612, 0.536, 6.26], [3.273, 0.771, 0.585], [1.945, 7.11, 11.608], [11.112, 6.943, 11.441], [11.318, 4.1, 0.311], [5.596, 10.823, 4.891]], "Te": [[13.338, 2.868, 3.636], [7.972, 9.309, 10.952], [0.55, 6.309, 8.561], [10.249, 1.732, 11.004], [0.158, 9.434, 5.423], [2.428, 1.38, 5.086], [7.265, 0.41, 2.886], [0.617, 3.217, 12.537], [11.978, 13.85, 5.98], [10.499, 8.061, 7.589], [9.921, 12.124, 0.106], [13.343, 13.603, 12.125], [6.561, 2.168, 9.482], [13.059, 1.119, 1.456], [1.253, 12.709, 5.124], [9.819, 4.83, 4.17], [9.363, 7.728, 1.171], [9.497, 10.916, 4.566], [3.128, 7.461, 5.309], [6.575, 4.175, 1.272], [10.069, 4.542, 8.114], [4.534, 4.059, 12.267], [3.05, 11.264, 12.206], [6.739, 0.165, 12.437], [9.537, 1.432, 6.079], [13.702, 5.113, 6.155], [4.647, 3.47, 3.195]]}}, "structure_relaxed_by_dft": {"cubic_cell_side_angstrom": 13.851, "positions_angstrom": {"Ge": [[3.072, 7.32, 7.938], [4.878, 5.996, 9.261], [2.537, 3.114, 0.272], [2.31, 4.366, 2.467], [10.923, 11.632, 6.766], [11.663, 4.761, 2.456], [2.208, 3.247, 10.511], [7.331, 12.693, 1.093], [0.717, 11.669, 10.908], [9.865, 5.921, 13.171], [4.101, 0.161, 12.498], [12.77, 7.201, 4.664], [3.784, 6.314, 13.178], [7.861, 6.324, 2.505], [4.421, 10.115, 9.924], [5.61, 8.07, 10.808], [5.557, 2.446, 7.176], [9.12, 2.311, 8.618]], "Sb": [[12.264, 3.945, 10.076], [5.598, 5.789, 5.505], [10.154, 7.964, 4.57], [9.004, 6.522, 9.928], [1.003, 12.241, 1.989], [1.349, 8.865, 12.993], [6.999, 12.694, 5.502], [12.636, 9.74, 7.672], [4.405, 11.745, 2.911], [12.702, 0.171, 9.285], [7.703, 10.378, 8.384], [11.094, 13.118, 2.559]], "Se": [[13.483, 9.567, 11.198], [6.86, 7.826, 3.963], [5.355, 8.047, 13.208], [3.297, 0.924, 10.46], [2.798, 6.545, 1.444], [2.847, 9.72, 8.232], [8.032, 5.065, 11.913], [6.688, 6.873, 7.847], [5.743, 11.981, 9.212], [12.586, 11.01, 2.271], [0.112, 2.402, 8.711], [0.805, 12.314, 8.626], [6.244, 10.639, 1.356], [9.59, 12.148, 8.719], [7.353, 3.053, 5.791], [3.873, 4.064, 7.061], [13.105, 6.639, 2.318], [2.521, 10.047, 2.296], [4.388, 0.426, 6.589], [3.181, 0.792, 0.709], [2.238, 7.03, 11.454], [11.268, 6.763, 11.474], [10.769, 3.982, 0.395], [5.314, 10.754, 5.103]], "Te": [[12.6, 2.669, 3.716], [7.977, 9.29, 10.997], [0.494, 6.489, 8.381], [10.411, 1.878, 10.871], [0.223, 9.377, 5.317], [2.454, 1.519, 5.24], [7.054, 0.432, 3.136], [0.458, 3.419, 12.557], [12.149, 13.843, 6.179], [10.323, 8.102, 7.374], [9.735, 12.442, 0.172], [13.366, 13.542, 12.112], [6.679, 2.061, 9.476], [13.076, 1.108, 1.489], [1.623, 12.761, 4.743], [9.697, 5.145, 4.193], [9.226, 7.863, 0.912], [9.359, 11.123, 4.715], [3.316, 7.428, 5.333], [6.551, 4.536, 1.187], [10.295, 4.556, 7.985], [4.436, 3.902, 12.434], [3.068, 11.176, 12.111], [6.656, 13.76, 12.634], [9.494, 1.339, 6.169], [13.821, 5.192, 6.043], [4.807, 3.657, 3.153]]}}, "run_times": ["a learned potential's quench at 0.5 K/ps in LAMMPS, 4 melts to a run, 4 runs (399 to 401 atoms): 6,137 to 6,217 s each on 4 vCPUs (AMD EPYC).", "a learned potential's quench of 6 small cells in LAMMPS (81 atoms): 215 s on 4 vCPUs (AMD EPYC).", "r²SCAN-D3 relaxation, 6 runs (78 to 81 atoms): 128 to 407 s each on 16 vCPUs (AMD EPYC, Intel Xeon).", "r²SCAN-D3 single point, 6 runs (78 to 81 atoms): 12 to 16 s each on 16 vCPUs (AMD EPYC).", "HSE06 single point, 6 runs (78 to 81 atoms): 32 to 49 s each on 16 vCPUs (AMD EPYC)."]}